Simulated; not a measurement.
{"formula": "Nb12O29(SeO4)", "space_group": "C2", "property": "band gap", "method": {"name": "HSE06, without phonons or spin–orbit coupling, but for the values that name the coupling", "program": "dft", "known_error": "In our tests on 25 oxides of early transition metals to which it gave 2 to 4 eV, HSE06 missed the measured gap, mostly an edge of absorption, by 0.4 eV on average, and was usually too wide."}, "notes": ["HSE06's band edges were sought on its k-mesh, at points where the ground state's bands lie at or near their edges, and where its own levels pointed to a narrower gap. So a place that symmetry doesn't fix is usually taken from those bands, and is only rough.", "Coordinates of k are in the reciprocal axes of the conventional cell."], "values": {"band_gap_eV": 3.47, "gap_type": "indirect", "valence_top_at": "zone-boundary point k = (0.5, 0.5, 0)", "conduction_bottom_at": "Γ", "least_direct_gap_eV": 3.59, "least_direct_gap_at": "near k = (0.5, 0, −0.28)", "band_gap_with_spin_orbit_eV": 3.47}, "structure": {"cell": {"a": 22.306, "b": 3.826, "c": 17.747, "beta": 123.4}, "sites": [["Nb", "4c", 0.0385, 0, 0.289], ["Nb", "4c", 0.082, 0.9647, 0.6203], ["Nb", "4c", 0.129, 0.5028, 0.2267], ["Nb", "4c", 0.1298, 0.0098, 0.9548], ["Nb", "4c", 0.2039, 0.001, 0.5309], ["Nb", "4c", 0.2495, 0.5114, 0.1351], ["Se", "2a", 0, 0.2572, 0], ["O", "2b", 0, -0.0067, 0.5], ["O", "4c", 0.0237, 0.998, 0.6745], ["O", "4c", 0.0277, 0.4908, 0.0913], ["O", "4c", 0.0477, 0.0054, 0.8447], ["O", "4c", 0.0503, 0.4999, 0.2698], ["O", "4c", 0.0687, 0.0219, 0.0183], ["O", "4c", 0.0902, 0.4922, 0.6315], ["O", "4c", 0.1043, 0.9972, 0.2274], ["O", "4c", 0.1242, 0.9989, 0.4049], ["O", "4c", 0.147, 0.5159, 0.9912], ["O", "4c", 0.1483, -0.0006, 0.5761], ["O", "4c", 0.1747, 0.0022, 0.7511], ["O", "4c", 0.1786, 0.51, 0.173], ["O", "4c", 0.1951, 0.0185, 0.9201], ["O", "4c", 0.2049, 0.4948, 0.3453], ["O", "4c", 0.2223, 0.499, 0.521], ["O", "4c", 0.2245, 0.0132, 0.1023]], "relaxed_in": "r²SCAN", "starting_structure": "a guess, made by putting other elements into another crystal's structure, and relaxing or resizing it with learned potentials"}, "ground_state": {"method": "r²SCAN", "program": "dft", "energy_above_hull_meV_per_atom": 0, "band_gap_eV": 2.51, "magnetic_order": "none"}, "notes_on_the_results": {"notes": ["Spin–orbit coupling doesn't change the gap in r²SCAN on this structure, and so is taken not to change HSE06's."]}, "run_times": {"this_property": ["HSE06 single point with band energies (46 atoms, 24 k-points, bands at 9 k-points): 2.0 min on 32 vCPUs (AMD EPYC).", "r²SCAN+SOC single point with band energies (46 atoms, 24 k-points, with a search for the band edges over many further k-points): 4.3 min on 16 vCPUs (AMD EPYC).", "Together these used 2.2 vCPU-hours.", "Of these, the runs added for a study of the band edges with spin–orbit coupling (methods run: r²SCAN+SOC) used 69 vCPU-minutes.", "A calculation may also rest on runs that weren't added for it."]}}